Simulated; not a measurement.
{"material": "Pmc2₁ InGaN₂(100) [wurtzite (11-20)] on R-3m B₆P(01-12)", "family": "junctions of semiconductors and insulators", "design": {"substrate": "B6P", "film": "InGaN2", "fit": 1}, "method": "One abrupt interface between two stoichiometric slabs in vacuum, at 0 K, with the film strained to the substrate. Indices are on the axes of each space group's standard setting. Each crystal was relaxed beforehand in r²SCAN+rVV10 in VASP. The learned potential PET-MAD ranked its faces and endings, and with D3 chose the arrangement, and but for magnetic metals and some other magnets set the film's thinning and inner displacements and each slab's far face, which DFT holds as they are. r²SCAN+rVV10 in our DFT code (PAW, 480 eV, dipole correction) relaxed up to 6 Å on each side of the interface, and the same atoms of each slab alone, for up to three pairs of endings. The values are those of the pair with the highest work of separation less the cost of its two cuts, which is the potential's less what the bare slabs gain in DFT. Band edges are those of the unstrained bulk crystals in HSE06, plus any spin–orbit shift from r²SCAN in VASP, lined up by the atoms' potentials in each slab's middle, and followed to the interface along any field there.", "check_against_measurements": {"summary": "The valence offsets were compared with published measurements on 103 pairs, whatever face was measured, and the conduction offsets on 40, many of them derived from measured gaps. They were 0.91 and 0.93 eV off (root mean square). Half of the valence offsets were within 0.38 eV, but 19 missed by over 1 eV, and the worst by 3.9 eV. Sorted afterwards, those with a face that is said to be made neutral by a partly filled plane, or with a warning of a field, did no better than predicting no change, and those with a gap of over 6 eV were about 1.2 eV off. The work and the dipole are unchecked. About a fifth of the library was added after this comparison: most of its magnets, ordered alloys and semimetals, every crystal of over 24 atoms, and those with Pr, Nd or a noble gas.", "properties": {"valence offset": {"bar": "missed, with a mean error in a change of 0.92 eV, against a bar of 0.35 and 1.76 for predicting no change", "least_change_taken_as_resolved": "0.95 eV"}, "conduction offset": {"bar": "missed, with a mean error in a change of 0.70 eV, against a bar of 0.35 and 1.42 for predicting no change", "least_change_taken_as_resolved": "0.95 eV"}}}, "warnings": ["Under this face, InGaN₂'s ordered cell has planes with unlike shares of In and Ga, where a random alloy's are alike. So its bare levels and the values belong to this ordering and ending, and needn't be the alloy's.", "InGaN₂ is a small ordered cell, which stands for a crystal whose mixed atoms are usually disordered. Its gap and band edges may differ from a random one's by a few tenths of an eV.", "Nothing tests how far the two crystals would react in time, or whether this interface could be grown. Other faces, endings or oxygen contents can give very different values."], "substrate": {"formula": "B6P", "space_group": "R-3m", "lattice_lengths_A": [5.972, 5.972, 11.814], "face": "(01-12)", "cells_in_the_ending": 1, "outer_planes_before_relaxing": "B₃, P at 0.7 Å, B₃ at 1.1 Å, B₃ at 1.7 Å", "on_the_relaxed_bare_face": "each element's outermost atom lies at a depth of 0.0 Å for B and 0.4 Å for P", "hse06_gap_eV": 3.2, "r2scan_rvv10_gap_without_spin_orbit_coupling_eV": 2.64, "spin_orbit_coupling_included": false, "bare_ionisation_energy_eV": 6.59, "bare_electron_affinity_eV": 3.39}, "film": {"formula": "InGaN2", "space_group": "Pmc2_1", "lattice_lengths_A": [3.341, 5.848, 5.45], "face": "(100)", "cells_in_the_ending": 1, "outer_planes_before_relaxing": "Ga₂N₂, In₂N₂ at 1.7 Å", "on_the_relaxed_bare_face": "each element's outermost atom lies at a depth of 0.0 Å for N, 0.3 Å for Ga and 1.7 Å for In", "note": "The lattice lengths are the unstrained crystal's, and the bare levels the strained film's.", "hse06_gap_eV": 1.59, "r2scan_rvv10_gap_without_spin_orbit_coupling_eV": 0.82, "spin_orbit_coupling_included": true, "bare_ionisation_energy_eV": 6.73, "bare_electron_affinity_eV": 5.14}, "fit": "1 cell of InGaN₂(100) on 1 of B₆P(01-12), with [001] along [01-1-1], in 31.3 Å² and 126 atoms; the film is strained by +2.1% and −4.0% in the plane and +0.7% along its normal", "values": {"valence_offset_eV": -0.5, "conduction_offset_eV": -2.11, "work_of_separation_J_per_m2": 3.56, "shortest_distance_across_A": 1.52, "interface_dipole_eV": -0.36, "alignment": "staggered (type II), with the lower conduction edge in InGaN₂ and the higher valence edge in B₆P"}, "standard_errors": {}, "definitions": {"valence_offset_eV": "The film's valence edge less the substrate's.", "conduction_offset_eV": "The film's conduction edge less the substrate's.", "work_of_separation_J_per_m2": "The energy to part the interface into two relaxed slabs, with the film still strained.", "shortest_distance_across_A": "The shortest distance between an atom of the substrate and one of the film.", "interface_dipole_eV": "How far joining raises the film's levels against the substrate's, from where a common vacuum level puts them."}, "search": ["the learned potential PET-MAD, with D3's dispersion, relaxed 32 placings of 2 pairs of endings, and has a work of separation of 3.77 J/m² for this one", "B₆P ends, before relaxing and in one cell of its face, in B₃, P at 0.7 Å, B₃ at 1.1 Å, B₃ at 1.7 Å", "InGaN₂ ends, before relaxing and in one cell of its face, in Ga₂N₂, In₂N₂ at 1.7 Å", "InGaN₂'s indices are on its ordered cell's axes, and its (100) is the (11-20) face of its parent wurtzite"], "other_endings": ["in the same DFT with InGaN₂ ending in In₂N₂, Ga₂N₂ at 1.7 Å, which ranks 0.57 J/m² behind: valence offset −0.53 eV, conduction offset −2.14 eV, dipole −1.70 eV and work of separation 2.99 J/m², with a bare ionisation energy of 5.41 eV for InGaN₂ and N–B nearest across (its joined cell's furthest atom, of In, moved 0.47 Å)"], "bonding": "shortest distance across 1.52 Å (N–B, the film's atom first); contacts within 1.17 times their covalent radii and 0.7 Å of both atoms' shortest: N–B 6.4 per nm² at 1.52–1.54 Å, Ga–B 3.2 per nm² at 2.03 Å, Ga–P 3.2 per nm² at 2.55 Å", "structure": {"cell_A": [[5.234, 0.0, 0.0], [0.0, 5.972, 0.0], [0.0, 0.0, 56.0]], "symbols": "B B B P B B B B B B P B B B B B B P B B B B B B P B B B B B B P B B B B B B P B B B B B B P B B B B B B P B B B B B B P B B B B B B P B B B In In N N Ga Ga N N In In N N Ga Ga N N In In N N Ga Ga N N In In N N Ga Ga N N In In N N Ga Ga N N In In N N Ga Ga N N In In N N Ga Ga N N", "substrate_atoms": 70, "positions_from_the_learned_potential_A": [[3.92, 2.99, 7.29], [0.07, 2.18, 7.4], [0.07, 3.8, 7.41], [2.77, 0.0, 7.65], [3.85, 1.52, 8.16], [3.85, 4.46, 8.16], [1.21, 2.99, 8.49], [2.89, 2.99, 8.66], [0.22, 4.43, 8.98], [0.23, 1.54, 8.98], [1.27, 0.0, 9.3], [3.98, 3.92, 9.87], [3.98, 2.05, 9.87], [0.23, 2.99, 9.99], [2.07, 0.0, 11.03], [3.54, 5.03, 11.13], [3.55, 0.94, 11.13], [1.08, 2.98, 11.71], [2.08, 4.58, 12.06], [2.08, 1.39, 12.06], [4.62, 0.0, 12.35], [1.11, 0.0, 12.54], [3.65, 1.39, 12.83], [3.65, 4.58, 12.83], [4.64, 2.99, 13.18], [2.18, 0.94, 13.77], [2.18, 5.03, 13.77], [3.67, 0.0, 13.88], [0.23, 2.99, 14.9], [1.72, 2.05, 15.01], [1.72, 3.92, 15.01], [4.5, 0.0, 15.6], [0.25, 1.59, 15.95], [0.25, 4.38, 15.95], [2.79, 2.99, 16.24], [4.51, 2.99, 16.44], [1.82, 4.38, 16.72], [1.82, 1.59, 16.72], [2.81, 0.0, 17.07], [0.35, 3.92, 17.66], [0.35, 2.05, 17.66], [1.84, 2.99, 17.77], [3.64, 0.0, 18.79], [5.13, 5.03, 18.91], [5.13, 0.94, 18.91], [2.67, 2.99, 19.49], [3.66, 4.58, 19.84], [3.66, 1.39, 19.84], [0.97, 0.0, 20.13], [2.69, 0.0, 20.33], [5.23, 1.39, 20.61], [5.23, 4.58, 20.61], [0.98, 2.99, 20.95], [3.75, 0.93, 21.54], [3.76, 5.02, 21.53], [5.23, 5.97, 21.67], [1.84, 3.0, 22.66], [3.32, 2.03, 22.79], [3.33, 3.91, 22.76], [0.84, 0.01, 23.4], [1.83, 1.6, 23.73], [1.86, 4.42, 23.7], [4.4, 2.97, 23.97], [0.89, 3.02, 24.15], [3.45, 4.39, 24.42], [3.41, 1.55, 24.5], [4.42, 5.95, 24.95], [2.01, 3.94, 25.37], [1.96, 2.16, 25.34], [3.55, 2.93, 25.51], [3.47, 1.78, 48.62], [0.86, 5.9, 48.62], [1.41, 1.95, 48.71], [4.03, 5.73, 48.71], [0.92, 2.87, 47.07], [3.54, 4.81, 47.08], [4.24, 3.01, 47.08], [1.63, 4.67, 47.08], [3.56, 1.88, 45.37], [0.94, 5.79, 45.37], [1.4, 1.94, 45.37], [4.02, 5.73, 45.37], [0.92, 2.88, 43.7], [3.53, 4.79, 43.7], [4.23, 2.99, 43.7], [1.62, 4.68, 43.7], [3.56, 1.87, 42.02], [0.95, 5.8, 42.02], [1.41, 1.94, 42.02], [4.03, 5.73, 42.02], [0.92, 2.88, 40.34], [3.53, 4.79, 40.34], [4.23, 2.99, 40.34], [1.62, 4.68, 40.34], [3.56, 1.87, 38.65], [0.95, 5.8, 38.66], [1.41, 1.94, 38.66], [4.03, 5.73, 38.65], [0.92, 2.88, 36.97], [3.53, 4.79, 36.97], [4.23, 2.99, 36.97], [1.62, 4.68, 36.97], [3.56, 1.87, 35.29], [0.95, 5.8, 35.29], [1.41, 1.94, 35.29], [4.03, 5.73, 35.29], [0.92, 2.88, 33.61], [3.53, 4.79, 33.61], [4.23, 2.99, 33.61], [1.62, 4.68, 33.61], [3.56, 1.87, 31.93], [0.95, 5.8, 31.93], [1.41, 1.94, 31.93], [4.03, 5.73, 31.93], [0.91, 2.88, 30.3], [3.53, 4.79, 30.3], [4.22, 3.0, 30.23], [1.61, 4.69, 30.19], [3.54, 1.9, 28.55], [1.0, 5.73, 28.43], [1.4, 1.86, 28.71], [4.08, 5.79, 28.67], [0.93, 2.64, 27.02], [3.65, 4.85, 27.1], [4.27, 3.03, 26.84], [1.77, 4.52, 26.78]], "relaxed_positions_A": [[3.92, 2.99, 7.29], [0.07, 2.18, 7.4], [0.07, 3.8, 7.41], [2.77, 0.0, 7.65], [3.85, 1.52, 8.16], [3.85, 4.46, 8.16], [1.21, 2.99, 8.49], [2.89, 2.99, 8.66], [0.22, 4.43, 8.98], [0.23, 1.54, 8.98], [1.27, 0.0, 9.3], [3.98, 3.92, 9.87], [3.98, 2.05, 9.87], [0.23, 2.99, 9.99], [2.07, 0.0, 11.03], [3.54, 5.03, 11.13], [3.55, 0.94, 11.13], [1.08, 2.98, 11.71], [2.08, 4.58, 12.06], [2.08, 1.39, 12.06], [4.62, 0.0, 12.35], [1.11, 0.0, 12.54], [3.65, 1.39, 12.83], [3.65, 4.58, 12.83], [4.64, 2.99, 13.18], [2.18, 0.94, 13.77], [2.18, 5.03, 13.77], [3.67, 0.0, 13.88], [0.23, 2.99, 14.9], [1.72, 2.05, 15.01], [1.72, 3.92, 15.01], [4.5, 0.0, 15.6], [0.25, 1.59, 15.95], [0.25, 4.38, 15.95], [2.79, 2.99, 16.24], [4.51, 2.99, 16.44], [1.82, 4.38, 16.72], [1.82, 1.59, 16.72], [2.81, 0.0, 17.07], [0.35, 3.92, 17.66], [0.35, 2.05, 17.66], [1.84, 2.99, 17.77], [3.64, 0.0, 18.79], [5.13, 5.03, 18.91], [5.13, 0.94, 18.91], [2.67, 2.99, 19.49], [3.66, 4.58, 19.84], [3.66, 1.39, 19.84], [0.97, 0.0, 20.13], [2.69, 0.0, 20.33], [5.23, 1.39, 20.61], [5.23, 4.58, 20.61], [0.98, 2.99, 20.96], [3.75, 0.93, 21.55], [3.76, 5.03, 21.54], [5.24, 5.97, 21.67], [1.82, 3.0, 22.67], [3.3, 2.03, 22.8], [3.31, 3.92, 22.77], [0.83, 0.02, 23.42], [1.83, 1.61, 23.74], [1.86, 4.42, 23.71], [4.39, 2.98, 23.99], [0.88, 3.02, 24.16], [3.44, 4.4, 24.44], [3.4, 1.56, 24.52], [4.4, 5.96, 24.98], [2.0, 3.94, 25.4], [1.95, 2.16, 25.37], [3.54, 2.95, 25.54], [3.45, 1.79, 48.65], [0.84, 5.91, 48.65], [1.39, 1.96, 48.74], [4.0, 5.74, 48.74], [0.9, 2.87, 47.11], [3.52, 4.82, 47.11], [4.22, 3.02, 47.11], [1.6, 4.68, 47.12], [3.54, 1.89, 45.4], [0.92, 5.8, 45.41], [1.38, 1.95, 45.4], [4.0, 5.74, 45.4], [0.9, 2.89, 43.73], [3.51, 4.8, 43.73], [4.21, 3.0, 43.73], [1.59, 4.69, 43.73], [3.54, 1.88, 42.05], [0.92, 5.81, 42.05], [1.39, 1.95, 42.05], [4.0, 5.74, 42.05], [0.9, 2.89, 40.37], [3.51, 4.8, 40.37], [4.21, 3.0, 40.37], [1.59, 4.69, 40.37], [3.54, 1.88, 38.69], [0.92, 5.81, 38.69], [1.39, 1.95, 38.69], [4.0, 5.74, 38.69], [0.9, 2.89, 37.01], [3.51, 4.8, 37.01], [4.21, 3.0, 37.01], [1.59, 4.69, 37.01], [3.54, 1.88, 35.32], [0.92, 5.81, 35.33], [1.39, 1.95, 35.33], [4.0, 5.74, 35.32], [0.9, 2.89, 33.64], [3.51, 4.8, 33.64], [4.21, 3.0, 33.64], [1.59, 4.69, 33.64], [3.54, 1.88, 31.96], [0.92, 5.81, 31.96], [1.39, 1.95, 31.96], [4.0, 5.74, 31.96], [0.88, 2.89, 30.32], [3.51, 4.8, 30.33], [4.2, 3.01, 30.27], [1.59, 4.69, 30.23], [3.52, 1.92, 28.56], [0.99, 5.73, 28.45], [1.38, 1.86, 28.75], [4.07, 5.81, 28.73], [0.9, 2.61, 27.04], [3.64, 4.87, 27.15], [4.25, 3.05, 26.87], [1.76, 4.54, 26.81]], "largest_force_eV_per_A": 0.024}, "run_times": ["structure search with the learned potential PET-MAD and D3 (126 atoms): 246 s on 16 vCPUs (Intel Xeon).", "r²SCAN+rVV10 potentials and edges of a bulk crystal in our DFT code, 2 runs (8 to 14 atoms): 3 to 4 s each on 16 vCPUs (AMD EPYC).", "HSE06 band edges of a bulk crystal in our DFT code, 2 runs (8 to 14 atoms): 8 to 22 s each on 16 vCPUs (AMD EPYC).", "r²SCAN+rVV10 relaxation of a slab in our DFT code, 5 runs (56 to 126 atoms): 68 to 312 s each on 16 vCPUs (AMD EPYC, Intel Xeon).", "r²SCAN+rVV10 single point of a slab in our DFT code, 5 runs (56 to 126 atoms): 21 to 111 s each on 16 vCPUs (Intel Xeon)."]}